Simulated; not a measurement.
{"property": "segregation of a dopant, solute or vacancy to a planar fault", "host": "Al3Sc", "host_structure": "L1₂", "fault": "coherent twin boundary on (1 1 1)", "guest": "Ni on a site of Al", "series": ["Guests on sites of Al at the coherent twin boundary on (1 1 1) in L1₂ Al3Sc"], "definition": "A segregation energy is that of the cell with the guest at a site, less that with it at the reference, 7.1 Å from the fault's middle. A negative one means that the fault binds the guest. The crystal is mirrored across the boundary.", "method": "r²SCAN in VASP 6.6.1, with plane waves and PAW, in a fixed periodic cell of 168 sites, in which the faults lie 16 Å apart and the guest 10.0 Å from its images. The learned potential PET-MAD, which knows no charge, relaxed 12 starts, with the guest or its neighbours pushed off each site. r²SCAN relaxed every atom, from each ideal site, with no shake to break a start's symmetry. It took the PAW files Sc_sv, Al and Ni, and our own optimiser moved the atoms. Any Bader charges are critic2's, on VASP's grid, and any moments are within the PAW spheres. The plane waves had a cutoff of 350 eV, with Gaussian smearing of 0.2 eV, and energies are taken to zero width. It was relaxed on 3×3×1 k-points, and its energy is on 7×7×2. Each final structure was run with and without spin, on the coarser mesh, and the lower state kept. PBEsol and RPBE repeated the main sites as single points on r²SCAN's structures, at 350 and 350 eV. The structures were scaled by 0.997 for PBEsol and 1.012 for RPBE, which brings the pure host to that functional's own volume. There is no spin–orbit coupling, and no vibration or temperature. Neighbours are listed out to 3.52 Å, or to 1.22 times the nearest one's distance if that is more. The clean fault's and the perfect crystal's values are from smaller cells, with their own meshes and cutoffs.", "known_errors": "These segregation energies haven't been checked against measurements. Wider or longer cells, or denser k-meshes, moved the energies of ten substitutional solutes in nonmagnetic elemental metals by 0.005 eV (5%) on average, and at most by 0.02. Larger cells weren't tried in compounds. A search with three times the starts and no symmetry changed one of 13 cases drawn at random, none of them an interstitial, by over 0.01 eV. That was Ni in TiN, by 0.06, which can leave its site in several directions. A metal's expansion is an estimate, corrected by the finer mesh's stress and a guessed stiffness, and can differ by 0.05 Å from its relaxed structure's. Any checks and tests that are quoted were made in another program, our DFT code, on like cells. On six nonmagnetic solutes in metals, the two programs' segregation energies differed on average by 0.005 eV (6%) in r²SCAN, and 0.006 (9%) in PBEsol and RPBE.", "segregation_energy_on_the_site_nearest_the_fault's_middle_eV": {"r2SCAN": -0.17, "PBEsol": -0.153, "RPBE": -0.141}, "agreement": "The methods agree on the sign. They span 0.029, or 19% of their mean size.", "sites": [{"height_ang": 0.0, "segregation_energy_eV": {"r2SCAN": -0.17, "PBEsol": -0.153, "RPBE": -0.141}, "r2SCAN": {"without_the_guest": {"neighbours_ang": "2 Al at 2.743, 4 Al at 2.854, 2 Sc at 2.891, 2 Sc at 2.913, 2 Al at 3.035"}, "neighbours_ang": "2 Al at 2.602, 4 Al at 2.743, 2 Sc at 2.931, 2 Sc at 2.937, 2 Al at 2.957", "move_off_the_site_ang": 0.02, "bader_charge_e": -1.3, "segregation_on_the_coarser_mesh_eV": -0.171}}, {"height_ang": -2.34, "segregation_energy_eV": {"r2SCAN": 0.048, "PBEsol": 0.047, "RPBE": 0.048}, "r2SCAN": {"without_the_guest": {"neighbours_ang": "2 Al at 2.854, 2 Sc at 2.877, 2 Al at 2.884, 4 Al at 2.889, 2 Sc at 2.889"}, "neighbours_ang": "2 Al at 2.734, 2 Al at 2.769, 4 Al at 2.776, 1 Sc at 2.889, 3 Sc at 2.931", "move_off_the_site_ang": 0.02, "bader_charge_e": -1.1, "segregation_on_the_coarser_mesh_eV": 0.056}}, {"height_ang": -4.7, "segregation_energy_eV": {"r2SCAN": 0.001}, "r2SCAN": {"without_the_guest": {"neighbours_ang": "2 Al at 2.884, 6 Al at 2.890, 3 Sc at 2.890, 1 Sc at 2.898"}, "neighbours_ang": "2 Al at 2.757, 2 Al at 2.762, 2 Al at 2.769, 2 Al at 2.779, 3 Sc at 2.931, 1 Sc at 2.937", "move_off_the_site_ang": 0.01, "bader_charge_e": -1.1, "segregation_on_the_coarser_mesh_eV": 0.003}}, {"height_ang": -7.06, "role": "the reference", "stands_at_eV": 0.0, "r2SCAN": {"without_the_guest": {"neighbours_ang": "3 Sc at 2.888, 8 Al at 2.889, 1 Sc at 2.896"}, "neighbours_ang": "4 Al at 2.763, 2 Al at 2.771, 2 Al at 2.777, 1 Sc at 2.920, 3 Sc at 2.931", "move_off_the_site_ang": 0.01, "bader_charge_e": -1.1}}], "clean_fault_r2SCAN": {"energy_mJ_per_m2": 70.6, "expansion_along_the_normal_ang": -0.05, "volume_for_each_site_ang3": 17.01}, "perfect_crystal_r2SCAN": {"space_group": "Pm-3m (221)", "unstrained_cell_to_which_the_indices_refer": {"a_ang": 4.086, "b_ang": 4.086, "c_ang": 4.086, "alpha": 90.0, "beta": 90.0, "gamma": 90.0}, "bulk_modulus_at_fixed_shape_and_sites_GPa": 94}, "structures_r2SCAN": {"about": "The atoms are those nearest the guest, in Å from it, with z along the fault's normal.", "cell_ang": [[8.668, -5.004, 0.0], [0.0, 10.009, 0.0], [0.0, 0.0, 32.944]], "at_a_height_of_0.0_ang": ["Ni 0.000 0.000 0.000", "Al -1.285 2.262 0.000", "Al -2.602 -0.018 0.000", "Al -1.306 -0.851 -2.257", "Al -1.306 -0.851 2.257", "Al 0.084 1.557 -2.257", "Al 0.084 1.557 2.257", "Sc -1.369 -2.591 0.000", "Sc 1.559 2.481 0.000", "Sc 1.536 -0.887 -2.340", "Sc 1.536 -0.887 2.340", "Al 1.492 -2.552 0.000", "Al 2.956 -0.016 0.000", "Al -2.795 1.614 -2.344", "Al -2.795 1.614 2.344", "Al 0.085 -3.388 -2.336", "Al 0.085 -3.388 2.336", "Al 2.976 1.620 -2.336", "Al 2.976 1.620 2.336", "Sc -4.213 2.432 0.000", "Sc -1.355 4.103 -2.300", "Sc -1.355 4.103 2.300", "Sc -4.231 -0.878 -2.300", "Sc -4.231 -0.878 2.300", "Sc -1.349 0.779 -4.678", "Sc -1.349 0.779 4.678", "Al -2.793 -3.387 -2.340", "Al -2.793 -3.387 2.340", "Al 1.537 4.113 -2.340", "Al 1.537 4.113 2.340"], "at_the_reference": ["Ni 0.000 0.000 0.000", "Al 1.379 -0.804 -2.252", "Al -0.007 1.597 -2.252", "Al 2.765 0.000 0.006", "Al 1.383 2.395 0.006", "Al 0.002 -1.599 2.262", "Al -1.384 0.802 2.262", "Al -1.392 -2.403 0.005", "Al -2.777 -0.004 0.005", "Sc -1.468 -0.847 -2.377", "Sc 1.461 -2.540 0.004", "Sc -1.469 2.535 0.004", "Sc 1.462 0.844 2.399", "Al 2.885 1.666 -2.351", "Al -0.007 -3.341 -2.345", "Al -2.897 1.665 -2.345", "Al 2.886 -1.669 2.358", "Al -0.003 3.334 2.358", "Al -2.897 -1.672 2.362", "Sc 4.312 -0.832 -2.340", "Sc 1.436 4.151 -2.340", "Sc 1.425 0.823 -4.699", "Al -0.010 -1.677 -4.698", "Al -1.457 0.830 -4.698", "Sc -1.433 -0.828 4.708", "Al 1.449 -0.836 4.703", "Al 0.001 1.672 4.703", "Sc -1.443 -4.156 2.361", "Sc -4.320 0.828 2.361", "Al 2.875 -3.339 -2.351"]}, "run_times": ["r²SCAN relaxation of the perfect crystal, in VASP (4 atoms): 449 s on 16 vCPUs (AMD EPYC).", "a search of a boundary's structures on the learned potential PET-MAD (56 atoms): 53 s on 16 vCPUs (AMD EPYC).", "r²SCAN relaxation of a fault, with single points of it and of the perfect crystal, in VASP (56 atoms): 11,438 s on 32 vCPUs (AMD EPYC).", "a search of a guest's sites and forms on the learned potential PET-MAD (168 atoms): 37 s on 16 vCPUs (Intel Xeon).", "r²SCAN runs of the wide cell without a guest, in VASP, 2 runs (168 atoms): 2,622 to 6,261 s each on 32 vCPUs (AMD EPYC).", "r²SCAN relaxation and single point of a guest at one site, in VASP, 4 runs (168 atoms): 15,992 to 32,378 s each on 32 vCPUs (AMD EPYC).", "PBEsol search for the perfect crystal's volume, in VASP (4 atoms): 79 s on 16 vCPUs (AMD EPYC).", "PBEsol single points on r²SCAN's structures, in VASP, 3 runs (168 atoms): 6,983 to 15,224 s each on 32 vCPUs (AMD EPYC).", "RPBE search for the perfect crystal's volume, in VASP (4 atoms): 104 s on 16 vCPUs (AMD EPYC).", "RPBE single points on r²SCAN's structures, in VASP, 3 runs (168 atoms): 7,611 to 8,289 s each on 32 vCPUs (AMD EPYC)."]}